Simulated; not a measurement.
{"series": "Pairs of a vacancy of N with a defect on a site of N in zinc-blende BN, at the charge +2", "what_changes": "the partner", "about": "These values are gathered from the members' own records, and the series may have further members that aren't given here. A pair of members is compared in the methods that have both. The methods disagree on it if two put it in opposite orders, each by more than any stated margin, and it's otherwise too close to tell if one is within that margin. Signs are counted likewise. A percentage is null where the mean size is within the margin. Agreement between methods doesn't show that they're right.", "quantities": [{"quantity": "the relaxation volume with the Fermi level tied to the conduction band's edge, in Å³", "methods_and_checks": ["Plane-wave PAW DFT, from supercells' stresses, with each method on its own lattice. Against measurements, and as a share of their mean size, HSE06 missed the volumes of 12 dopants in Si, Ge, GaAs and diamond by 20% on average, the pressure shifts of 16 levels in Si, Ge, GaAs and InP by 19%, and the traceless dipoles of 6 defects in Si and diamond by 26%, with every clear sign right. Most of those levels' shifts are largely the band's own. No other host was checked, and so no oxide or nitride."], "members": [{"member": "C on a site of N", "HSE06": 7.1, "DD-r²SCAN": 7.2, "r²SCAN": 7.2}, {"member": "O on a site of N", "note": "In the search this pair lay above its separated parts at every Fermi level, so it isn't bound, and would last only while they can't move.", "HSE06": 1.0, "DD-r²SCAN": 1.1, "r²SCAN": 1.2}], "agreement": {"margin": 0.7, "all methods": {"on_each_member's_sign": {"agree": 2, "disagree": 0}, "on_each_pair's_order": {"agree": 1, "disagree": 0}}, "DD-r²SCAN against HSE06": {"on_each_member's_sign": {"agree": 2, "disagree": 0}, "on_each_pair's_order": {"agree": 1, "disagree": 0}, "mean_difference": 0.1, "mean_absolute_difference_as_percent_of_the_mean_size": 2.5, "mean_absolute_difference_in_changes_between_members_as_percent_of_their_mean_size": 0.0}, "r²SCAN against HSE06": {"on_each_member's_sign": {"agree": 2, "disagree": 0}, "on_each_pair's_order": {"agree": 1, "disagree": 0}, "mean_difference": 0.15, "mean_absolute_difference_as_percent_of_the_mean_size": 3.7, "mean_absolute_difference_in_changes_between_members_as_percent_of_their_mean_size": 1.6}}}]}